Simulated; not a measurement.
{"material": "amorphous Sb₂₃Ge₆Se₄₈.₃Te₂₂.₇", "family": "chalcogenide glasses", "design": {"Ge": 6, "As": 0, "Sb": 23, "Si": 0, "Ga": 0, "chalcogens": {"Se": 68, "Te": 32}}, "nominal_atomic_percent": {"Sb": 23, "Ge": 6, "Se": 48.28, "Te": 22.72}, "method": "One small cell of this glass. Two learned potentials were used, both NEPs fitted to r²SCAN-D3. The second is the first, fitted further with 1,739 structures of Sb with S, Se or Te. The second quenched this cell from the melt, at the density of its own larger glasses. The first's quench, which is also among the runs, only gave the glass's own record its density. r²SCAN-D3 in the DFT code relaxed the atoms without spin, with the volume held, and HSE06 was run on the result. A gap lies between a cell's highest filled and lowest empty levels at Γ. The gap without tail states leaves about four orbitals per hundred atoms out of each band. The formation energy is from the elements' crystals, with no correction. The quench is many orders of magnitude faster than any real melt's, and the glass has no hydrogen or pores, so a deposited film may be denser or lighter. This composition may crystallise or unmix when it is really melted. The potentials' structures are approximate, which can leave the gaps a little too narrow, and the second's haven't been compared with measurements.", "check_against_measurements": "None of these values has been checked against measurements.", "atoms_in_the_cell": {"Ge": 5, "Sb": 18, "Se": 38, "Te": 18}, "shows_crystalline_order": false, "formation_energy_ev_per_atom": -0.093, "r2scan_gap_ev": null, "r2scan_gap_without_tail_states_ev": 1.188, "hse06_gap_ev": null, "hse06_gap_without_tail_states_ev": 1.538, "relaxation": {"converged": true, "largest_force_left_ev_per_angstrom": 0.04}, "structure_from_the_learned_potential": {"cubic_cell_side_angstrom": 13.66, "positions_angstrom": {"Ge": [[5.325, 5.947, 4.115], [11.136, 11.345, 3.424], [9.598, 1.702, 7.281], [2.149, 13.465, 4.966], [0.005, 8.253, 0.709]], "Sb": [[13.324, 4.374, 8.097], [9.796, 12.584, 0.655], [9.676, 12.336, 9.685], [12.339, 1.176, 10.696], [8.77, 5.228, 2.829], [0.533, 7.18, 4.418], [0.853, 10.633, 7.591], [0.182, 9.333, 10.783], [6.281, 11.665, 1.748], [10.959, 8.466, 0.641], [12.599, 4.54, 1.367], [5.063, 5.405, 0.09], [1.737, 13.463, 1.187], [2.301, 1.321, 9.698], [9.316, 2.858, 13.427], [2.232, 7.118, 7.916], [5.872, 2.39, 11.702], [11.293, 6.807, 10.985]], "Se": [[13.496, 0.263, 4.549], [7.258, 13.404, 9.513], [10.279, 6.095, 13.28], [7.319, 1.181, 13.559], [13.244, 11.648, 9.768], [7.023, 7.669, 4.227], [3.823, 6.975, 12.023], [6.337, 4.123, 2.915], [2.574, 9.514, 9.391], [3.973, 13.418, 13.424], [9.657, 13.181, 3.22], [11.718, 6.383, 2.914], [12.818, 11.742, 5.099], [9.848, 2.892, 2.331], [10.157, 9.288, 3.971], [8.278, 10.382, 0.648], [6.851, 11.502, 4.331], [10.996, 9.354, 11.794], [12.095, 11.43, 1.231], [3.836, 3.202, 13.156], [3.367, 6.541, 3.099], [0.903, 6.055, 0.422], [2.896, 12.148, 3.133], [2.285, 8.713, 5.777], [0.291, 1.783, 8.079], [13.018, 7.548, 8.244], [9.319, 10.27, 8.152], [0.911, 1.751, 11.862], [2.635, 12.468, 7.081], [11.42, 1.284, 13.267], [6.88, 4.777, 11.974], [0.232, 3.437, 3.426], [1.537, 4.951, 6.345], [10.806, 13.369, 7.58], [1.16, 9.943, 13.089], [0.644, 9.202, 2.775], [3.414, 3.692, 9.49], [11.27, 3.592, 10.32]], "Te": [[5.641, 9.534, 5.304], [11.164, 3.32, 5.857], [4.536, 9.448, 1.431], [5.29, 4.846, 6.502], [7.621, 1.191, 5.627], [8.993, 6.485, 9.356], [9.154, 5.176, 5.691], [2.281, 2.551, 2.181], [3.567, 2.0, 5.019], [7.819, 8.958, 9.717], [5.54, 8.763, 12.634], [5.57, 11.471, 9.596], [8.919, 2.762, 9.586], [1.519, 5.172, 10.306], [3.417, 11.964, 11.376], [5.162, 6.979, 8.145], [5.343, 1.173, 7.129], [11.996, 8.369, 5.948]]}}, "structure_relaxed_by_dft": {"cubic_cell_side_angstrom": 13.66, "positions_angstrom": {"Ge": [[5.175, 5.648, 4.026], [11.108, 11.394, 3.445], [9.286, 1.858, 7.335], [2.041, 13.465, 4.691], [0.134, 8.339, 0.741]], "Sb": [[13.633, 4.284, 8.205], [9.7, 12.475, 0.567], [9.506, 12.228, 9.456], [12.205, 1.116, 10.969], [8.785, 5.318, 2.744], [0.252, 7.286, 4.444], [1.04, 10.479, 7.51], [0.261, 9.435, 10.857], [6.327, 11.729, 2.042], [11.112, 8.38, 0.716], [12.658, 4.624, 1.197], [5.347, 5.779, 0.532], [1.655, 13.53, 0.987], [2.204, 0.971, 9.644], [9.43, 2.874, 13.482], [2.382, 7.036, 7.939], [6.01, 2.761, 11.99], [11.549, 6.762, 10.926]], "Se": [[13.39, 0.402, 4.391], [7.217, 13.418, 10.084], [10.42, 6.116, 13.178], [7.343, 1.385, 0.231], [13.437, 11.687, 9.681], [6.844, 7.366, 4.337], [4.02, 7.322, 12.214], [6.396, 4.017, 2.723], [2.93, 9.691, 9.213], [3.959, 13.519, 13.306], [9.57, 13.212, 3.075], [11.66, 6.465, 2.757], [12.708, 11.891, 5.151], [10.039, 3.09, 2.391], [10.16, 9.346, 4.07], [8.187, 10.31, 0.913], [6.889, 11.28, 4.565], [11.277, 9.298, 11.584], [12.02, 11.395, 1.235], [4.004, 3.744, 13.317], [3.344, 6.14, 2.684], [0.965, 6.18, 0.219], [2.728, 12.104, 2.882], [2.365, 8.497, 5.755], [0.251, 1.631, 8.1], [13.397, 7.548, 8.247], [8.511, 10.311, 8.039], [0.907, 1.553, 11.844], [2.71, 12.402, 6.696], [11.585, 1.259, 13.525], [7.281, 4.944, 12.333], [0.142, 3.454, 3.364], [1.791, 4.883, 6.361], [10.068, 13.3, 7.141], [1.172, 10.194, 13.198], [0.722, 9.238, 2.843], [3.483, 3.249, 9.547], [11.294, 3.57, 10.332]], "Te": [[5.317, 9.399, 5.081], [10.962, 3.293, 5.937], [4.63, 9.445, 1.832], [4.733, 4.469, 6.44], [7.157, 2.385, 5.864], [9.308, 6.518, 9.226], [9.147, 5.36, 5.579], [2.159, 2.662, 2.048], [3.829, 1.693, 4.539], [7.795, 8.681, 9.866], [5.193, 9.448, 12.767], [5.4, 11.717, 9.326], [9.013, 2.477, 9.913], [1.689, 4.821, 10.435], [3.455, 11.69, 11.435], [5.57, 6.453, 8.02], [5.252, 0.664, 6.938], [11.848, 8.565, 6.005]]}}, "notes_on_the_results": {"why_null": "Values of r2scan_gap_ev and hse06_gap_ev that aren't known to be sound are left out."}, "run_times": ["the first learned potential's quench at 0.5 K/ps in LAMMPS, 4 melts to a run, 4 runs (400 to 401 atoms): 5,556 to 7,801 s each on 4 vCPUs (AMD EPYC, Intel Xeon).", "the second learned potential's quench at 0.5 K/ps in LAMMPS, 16 melts to a run: 8,188 s on 16 vCPUs (AMD EPYC).", "the second learned potential's quench of small cells in LAMMPS, 6 cells to a run: 98 s on 8 vCPUs (AMD EPYC).", "r²SCAN-D3 relaxation of the atoms in the DFT code, 6 cells to a run: 742 s on 16 vCPUs (Intel Xeon).", "HSE06 single point, 6 cells to a run: 480 s on 16 vCPUs (Intel Xeon).", "r²SCAN-D3 single point, 6 cells to a run: 118 s on 16 vCPUs (Intel Xeon)."]}